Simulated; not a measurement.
{"formula": "La3As5O12", "space_group": "I-43m", "property": "lattice thermal conductivity", "of": {"temperature_K": 300}, "method": {"name": "harmonic phonons by finite displacements in r²SCAN", "program": "Our DFT code for the forces and phonopy 4.13 for the interpolation, with our own scripts for the force constants and sums", "known_error": "In our tests of r²SCAN, 11 of 136 crystals with a measured structure had an imaginary mode, and in 7 crystals whose lowest mode was at 20i to 73i cm⁻¹, VASP's lay within 9 cm⁻¹ of it."}, "notes": ["The remaining notes are on the crystal's structure and ground state.", "The gap in r²SCAN is typically 20 to 30% too narrow, by our tests."], "caution": "Some of these results are doubtful; see the notes after them.", "values": {"conductivity_W_per_m_K": null}, "structure": {"cell": {"a": 10.937}, "sites": [["La", "12d", 0.25, 0.5, 0], ["As", "8c", 0.2556, 0.2556, 0.2556], ["As", "12e", 0.2852, 0, 0], ["O", "24g", 0.0883, 0.0883, 0.3854], ["O", "24g", 0.1421, 0.1421, 0.6745]], "relaxed_in": "r²SCAN", "starting_structure": "a guess, made by putting other elements into a known structure and scaling its cell"}, "ground_state": {"method": "r²SCAN", "program": "our DFT code", "energy_above_hull_meV_per_atom": 88, "magnetic_order": "none"}, "notes_on_the_results": {"notes": ["No conductivity was calculated, since the Boltzmann equation needs every phonon to be real.", "There are imaginary modes at 3 of the 3 wavevectors that were calculated. The lowest calculated mode is 131i cm⁻¹ at N. It has 79% of its kinetic energy on As and 16% on O. As moves furthest. So the crystal would distort at 0 K, unless zero-point motion prevents it. Heat can make such a structure stable, which harmonic phonons can't show.", "The remaining notes are on the crystal's structure and ground state.", "Another structure of this formula, one built by analogy with a form of Gd₃As₅O₁₂, in space group R3m, lies 14 meV per atom below the crystal."]}, "run_times": {"this_property": ["Our DFT code, r²SCAN single point (40 atoms, 32 k-points): 35 s on 4 vCPUs (AMD EPYC).", "Our DFT code, r²SCAN single point, 53 runs: from 23 s (40 atoms, 32 k-points) to 71 s (80 atoms, 16 k-points) on 16 vCPUs, summing to 43 min.", "Our DFT code, r²SCAN DFPT permittivity and Born charges with their ground state (40 atoms, 3×3×3 k-mesh, further k-points of its own for the field's response): 31 s on 16 vCPUs (AMD EPYC).", "phonopy, phonon spectrum and thermal properties from given force constants (40 atoms): 9 s on 4 vCPUs (Intel Xeon).", "phonopy, phonon density of states from given force constants (40 atoms): 2 s on 4 vCPUs (Intel Xeon).", "Together these used 12 vCPU-hours."]}}